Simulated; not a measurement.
{"formula": "Ba2NpS6", "space_group": "P4_2/nmc", "property": "magnetic ordering temperature, exchange couplings and magnons", "method": {"name": "r²SCAN+rVV10 fit to collinear orders' energies, with a classical Monte Carlo", "program": "The DFT code and UppASD 6.0.2", "known_error": "Our tests had too few crystals with such spins to give its error."}, "notes": ["These values belong to the calculated collinear order, which may well not be the real one, and another order would have others.", "The couplings are from the energies of collinear orders, with the relaxed crystal held. 10 runs were made, in cells of up to 36 atoms. The k-meshes have 30 to 50 points.", "The Curie–Weiss temperature is much rougher than an ordering temperature, and can have the wrong sign where couplings compete.", "With the same couplings, quantum spins S would have mean-field and Curie–Weiss temperatures (S + 1)/S times as large as these classical ones.", "The remaining notes are on the crystal's structure and ground state.", "A partly filled 5f shell has several states in r²SCAN, and a calculation can end in one that is up to 0.1 eV per atom above the lowest, with another gap and another ranking of the magnetic orders.", "The ground state's moments on neptunium are the spins alone, without the orbital moments that spin–orbit coupling brings. The real moments on neptunium, and their order, may be quite different, or they may vanish.", "r²SCAN puts the filled 5f levels of neptunium too high and the empty ones too low, so the real gap may be much wider than r²SCAN's.", "r²SCAN+rVV10 can choose the wrong magnetic order, or give one to a crystal that really has none."], "caution": "Some of these results are doubtful; see the notes after them.", "values": {"curie_temperature_K": null}, "structure": {"origin_choice": 2, "cell": {"a": 5.427, "c": 15.737}, "sites": [["Ba", "4c", 0.75, 0.25, 0.116], ["Np", "2a", 0.75, 0.25, 0.75], ["S", "4d", 0.25, 0.25, 0.2275], ["S", "8g", 0.25, 0.559, 0.4163]], "relaxed_in": "r²SCAN+rVV10", "starting_structure": "a guess, made by putting other elements into another crystal's structure, and relaxing or resizing it with learned potentials"}, "ground_state": {"method": "r²SCAN+rVV10", "program": "dft", "energy_above_hull_meV_per_atom": 0, "magnetic_order": "ferromagnetic", "kind_of_order_is_decided_in_this_method": false}, "notes_on_the_results": {"notes": ["The fit is too poor for any of the figures below to be given as a value. Such a misfit comes from couplings of more than two spins, from orbitals that are filled differently in different orders, or from longer couplings than could be fitted.", "They are fitted to E = −Σ J e·e over pairs of unit vectors, so a positive J favours parallel spins. There are 3 couplings, out to 8.8 Å, which take in those of longer bonds. Of the couplings, 2 are too small to tell from none, and taken as none. The fit misses the energies by 70 meV per spin, where those energies span 320 meV per spin. The spins are Np 3.0 μB, by the orders' net moments. Spin–orbit coupling is left out, and the functional describes the f moments of Np badly, so what follows may be far from the truth.", "The chief couplings in meV, each with the first atom's number of such neighbours: Np–Np −45.6 (4 at 5.43 Å).", "All of one atom's couplings add up to: Np −182 meV.", "Cooled in UppASD, the model ends in a spiral or canted state, 180 meV per spin below this order. In that state the Np–Np pairs at 5.43 Å that are parallel in this order have a mean cosine of −1.00.", "In a classical Monte Carlo (UppASD) the cooled state orders at 306 K, against 705 K in mean field. That state isn't the collinear order that was calculated. In one direction its order has next to no stiffness, since its layers or chains are hardly coupled or since couplings cancel, and a lone layer or chain of such spins never quite orders. So the Monte Carlo's figure is only an estimate: the temperature at which the order spreads across the finite sample that was simulated, or across one of its layers. Whether and where the real crystal orders would depend on its anisotropy and on quantum fluctuations, which are left out. The Curie–Weiss temperature is −705 K for these classical spins.", "The remaining notes are on the crystal's structure and ground state.", "The magnetic order is undecided, since the lowest states are too close to rank with confidence."]}, "run_times": {"this_property": ["r²SCAN+rVV10 single point, 10 runs (spin-polarised): from 20 s (18 atoms, 50 k-points) to 6.4 min (36 atoms, 30 k-points) on 16 vCPUs, summing to 22 min.", "UppASD, classical Heisenberg Monte Carlo temperature scan with the model's ground state (2 spins and 4 couplings per cell, supercells of some thousands of spins): 74 s on 16 vCPUs (AMD EPYC).", "Together these used 6.2 vCPU-hours."]}}